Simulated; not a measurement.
{"series": "Diffusion of Mo in place of Si, with one Si vacancy, along grain boundaries of NiSi (MnP type)", "what_changes": "the boundary", "about": "These values are gathered from the members' own records, and the series may have further members that aren't given here. A pair of members is compared in the methods that have both. The methods disagree on it if two put it in opposite orders, each by more than any stated margin, and it's otherwise too close to tell if one is within that margin. Signs are counted likewise. A percentage is null where the mean size is within the margin. Agreement between methods doesn't show that they're right.", "quantities": [{"quantity": "migration barrier in the easiest direction, in eV", "methods_and_checks": ["r²SCAN forms and saddles in the DFT code, from a learned potential's search, with the other methods as single points on those structures, scaled to their own lattices. They're at 0 K, with one defect in a small periodic cell. Each migration barrier counts from the lowest state in its own cell, so a boundary that binds the mover can have a higher one than the crystal and still carry more. A migration barrier leaves out the cost of forming the defect. Antisites weren't sought beside a guest, while one of the host's own defects stands for any small group that was found with that atom less or more. Too few measurements could be compared to pass or fail our migration barriers in conducting compounds. The mean error of r²SCAN was 1.56 eV for 3 loosely measured activation energies of guests in films of TiN (205% of their size, with all of ours too high). Such measurements disagree widely, and a film may have open gaps between its grains."], "members": [{"member": "(011) twin boundary", "note": "For Mo in place of Si, with one Si vacancy, at the boundary: in this narrow cell it can travel through its periodic image, by a closed row of displaced atoms or by leaving a part of itself behind, which is no lone defect's route. Such forms, and the hops whose proposed paths do so, were set aside. For Mo in place of Si, with one Si vacancy, at the boundary: its route along [100] passes a form with an atom on another element's site, and such routes weren't sought systematically.", "r²SCAN": 1.72, "PBEsol": 1.95, "RPBE": 1.65}, {"member": "(101) twin boundary", "note": "For Mo in place of Si, with one Si vacancy, at the boundary: its route along [010] passes a form with an atom on another element's site, and such routes weren't sought systematically.", "r²SCAN": 1.56, "PBEsol": 1.36, "RPBE": 1.37}, {"member": "(110) twin boundary", "note": "For Mo in place of Si, with one Si vacancy, at the boundary: its route along [001] passes a form with an atom on another element's site, and such routes weren't sought systematically.", "r²SCAN": 1.94, "PBEsol": 2.02, "RPBE": 1.86}], "agreement": {"margin": 0.05, "all methods": {"on_each_member's_sign": {"agree": 3, "disagree": 0}, "on_each_pair's_order": {"agree": 3, "disagree": 0}}, "PBEsol against r²SCAN": {"on_each_member's_sign": {"agree": 3, "disagree": 0}, "on_each_pair's_order": {"agree": 3, "disagree": 0}, "mean_difference": 0.0367, "mean_absolute_difference_as_percent_of_the_mean_size": 9.8, "mean_absolute_difference_in_changes_between_members_as_percent_of_their_mean_size": 113.2}, "RPBE against r²SCAN": {"on_each_member's_sign": {"agree": 3, "disagree": 0}, "on_each_pair's_order": {"agree": 3, "disagree": 0}, "mean_difference": -0.113, "mean_absolute_difference_as_percent_of_the_mean_size": 6.5, "mean_absolute_difference_in_changes_between_members_as_percent_of_their_mean_size": 31.6}}}, {"quantity": "segregation energy of the lowest state, in eV (negative where it's bound)", "methods_and_checks": ["r²SCAN forms and saddles in the DFT code, from a learned potential's search, with the other methods as single points on those structures, scaled to their own lattices. They're at 0 K, with one defect in a small periodic cell. Each migration barrier counts from the lowest state in its own cell, so a boundary that binds the mover can have a higher one than the crystal and still carry more. A migration barrier leaves out the cost of forming the defect. Antisites weren't sought beside a guest, while one of the host's own defects stands for any small group that was found with that atom less or more. Too few measurements could be compared to pass or fail our migration barriers in conducting compounds. The mean error of r²SCAN was 1.56 eV for 3 loosely measured activation energies of guests in films of TiN (205% of their size, with all of ours too high). Such measurements disagree widely, and a film may have open gaps between its grains. "], "members": [{"member": "(011) twin boundary", "note": "For Mo in place of Si, with one Si vacancy, at the boundary: in this narrow cell it can travel through its periodic image, by a closed row of displaced atoms or by leaving a part of itself behind, which is no lone defect's route. Such forms, and the hops whose proposed paths do so, were set aside. For Mo in place of Si, with one Si vacancy, at the boundary: its route along [100] passes a form with an atom on another element's site, and such routes weren't sought systematically.", "r²SCAN": -0.63, "PBEsol": -0.66, "RPBE": -0.53}, {"member": "(101) twin boundary", "note": "For Mo in place of Si, with one Si vacancy, at the boundary: its route along [010] passes a form with an atom on another element's site, and such routes weren't sought systematically.", "r²SCAN": -0.67, "PBEsol": -0.35, "RPBE": -0.52}, {"member": "(110) twin boundary", "note": "For Mo in place of Si, with one Si vacancy, at the boundary: its route along [001] passes a form with an atom on another element's site, and such routes weren't sought systematically.", "r²SCAN": -1.92, "PBEsol": -1.84, "RPBE": -1.72}], "agreement": {"margin": 0.05, "all methods": {"on_each_member's_sign": {"agree": 3, "disagree": 0}, "on_each_pair's_order": {"agree": 2, "disagree": 0, "too_close_to_tell": 1}}, "PBEsol against r²SCAN": {"on_each_member's_sign": {"agree": 3, "disagree": 0}, "on_each_pair's_order": {"agree": 2, "disagree": 0, "too_close_to_tell": 1}, "mean_difference": 0.123, "mean_absolute_difference_as_percent_of_the_mean_size": 13.4, "mean_absolute_difference_in_changes_between_members_as_percent_of_their_mean_size": 27.1}, "RPBE against r²SCAN": {"on_each_member's_sign": {"agree": 3, "disagree": 0}, "on_each_pair's_order": {"agree": 2, "disagree": 0, "too_close_to_tell": 1}, "mean_difference": 0.15, "mean_absolute_difference_as_percent_of_the_mean_size": 14.0, "mean_absolute_difference_in_changes_between_members_as_percent_of_their_mean_size": 7.8}}}, {"quantity": "migration barrier in the easiest direction less the perfect crystal's, in eV", "methods_and_checks": ["r²SCAN forms and saddles in the DFT code, from a learned potential's search, with the other methods as single points on those structures, scaled to their own lattices. They're at 0 K, with one defect in a small periodic cell. Each migration barrier counts from the lowest state in its own cell, so a boundary that binds the mover can have a higher one than the crystal and still carry more. A migration barrier leaves out the cost of forming the defect. Antisites weren't sought beside a guest, while one of the host's own defects stands for any small group that was found with that atom less or more. Too few measurements could be compared to pass or fail our migration barriers in conducting compounds. The mean error of r²SCAN was 1.56 eV for 3 loosely measured activation energies of guests in films of TiN (205% of their size, with all of ours too high). Such measurements disagree widely, and a film may have open gaps between its grains."], "members": [{"member": "(011) twin boundary", "note": "For Mo in place of Si, with one Si vacancy, at the boundary: in this narrow cell it can travel through its periodic image, by a closed row of displaced atoms or by leaving a part of itself behind, which is no lone defect's route. Such forms, and the hops whose proposed paths do so, were set aside. For Mo in place of Si, with one Si vacancy, at the boundary: its route along [100] passes a form with an atom on another element's site, and such routes weren't sought systematically.", "r²SCAN": 0.4, "PBEsol": 0.57, "RPBE": 0.38}, {"member": "(101) twin boundary", "note": "For Mo in place of Si, with one Si vacancy, at the boundary: its route along [010] passes a form with an atom on another element's site, and such routes weren't sought systematically.", "r²SCAN": 0.24, "PBEsol": -0.01, "RPBE": 0.09}, {"member": "(110) twin boundary", "note": "For Mo in place of Si, with one Si vacancy, at the boundary: its route along [001] passes a form with an atom on another element's site, and such routes weren't sought systematically.", "r²SCAN": 0.62, "PBEsol": 0.65, "RPBE": 0.59}], "agreement": {"margin": 0.05, "all methods": {"on_each_member's_sign": {"agree": 2, "disagree": 0, "too_close_to_tell": 1}, "on_each_pair's_order": {"agree": 3, "disagree": 0}}, "PBEsol against r²SCAN": {"on_each_member's_sign": {"agree": 2, "disagree": 0, "too_close_to_tell": 1}, "on_each_pair's_order": {"agree": 3, "disagree": 0}, "mean_difference": -0.0167, "mean_absolute_difference_as_percent_of_the_mean_size": 35.7, "mean_absolute_difference_in_changes_between_members_as_percent_of_their_mean_size": 110.5}, "RPBE against r²SCAN": {"on_each_member's_sign": {"agree": 3, "disagree": 0}, "on_each_pair's_order": {"agree": 3, "disagree": 0}, "mean_difference": -0.0667, "mean_absolute_difference_as_percent_of_the_mean_size": 15.9, "mean_absolute_difference_in_changes_between_members_as_percent_of_their_mean_size": 34.2}}}, {"quantity": "activation energy of that mover's dilute flux in the easiest direction less the perfect crystal's, in eV (with the segregation energy counted)", "methods_and_checks": ["r²SCAN forms and saddles in the DFT code, from a learned potential's search, with the other methods as single points on those structures, scaled to their own lattices. They're at 0 K, with one defect in a small periodic cell. Each migration barrier counts from the lowest state in its own cell, so a boundary that binds the mover can have a higher one than the crystal and still carry more. A migration barrier leaves out the cost of forming the defect. Antisites weren't sought beside a guest, while one of the host's own defects stands for any small group that was found with that atom less or more. Too few measurements could be compared to pass or fail our migration barriers in conducting compounds. The mean error of r²SCAN was 1.56 eV for 3 loosely measured activation energies of guests in films of TiN (205% of their size, with all of ours too high). Such measurements disagree widely, and a film may have open gaps between its grains. "], "members": [{"member": "(011) twin boundary", "note": "For Mo in place of Si, with one Si vacancy, at the boundary: in this narrow cell it can travel through its periodic image, by a closed row of displaced atoms or by leaving a part of itself behind, which is no lone defect's route. Such forms, and the hops whose proposed paths do so, were set aside. For Mo in place of Si, with one Si vacancy, at the boundary: its route along [100] passes a form with an atom on another element's site, and such routes weren't sought systematically.", "r²SCAN": -0.23, "PBEsol": -0.08, "RPBE": -0.16}, {"member": "(101) twin boundary", "note": "For Mo in place of Si, with one Si vacancy, at the boundary: its route along [010] passes a form with an atom on another element's site, and such routes weren't sought systematically.", "r²SCAN": -0.44, "PBEsol": -0.36, "RPBE": -0.42}, {"member": "(110) twin boundary", "note": "For Mo in place of Si, with one Si vacancy, at the boundary: its route along [001] passes a form with an atom on another element's site, and such routes weren't sought systematically.", "r²SCAN": -1.29, "PBEsol": -1.19, "RPBE": -1.13}], "agreement": {"margin": 0.05, "all methods": {"on_each_member's_sign": {"agree": 3, "disagree": 0}, "on_each_pair's_order": {"agree": 3, "disagree": 0}}, "PBEsol against r²SCAN": {"on_each_member's_sign": {"agree": 3, "disagree": 0}, "on_each_pair's_order": {"agree": 3, "disagree": 0}, "mean_difference": 0.11, "mean_absolute_difference_as_percent_of_the_mean_size": 16.8, "mean_absolute_difference_in_changes_between_members_as_percent_of_their_mean_size": 6.6}, "RPBE against r²SCAN": {"on_each_member's_sign": {"agree": 3, "disagree": 0}, "on_each_pair's_order": {"agree": 3, "disagree": 0}, "mean_difference": 0.0833, "mean_absolute_difference_as_percent_of_the_mean_size": 12.8, "mean_absolute_difference_in_changes_between_members_as_percent_of_their_mean_size": 13.2}}}]}